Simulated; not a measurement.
{"formula": "Ca3NiAl3Sn2", "space_group": "P-62m", "property": "orbital make-up of the electronic states", "method": {"name": "r²SCAN, with Löwdin's projections of the states", "program": "our DFT code", "known_error": "In our tests on 61 crystals, our DFT code and VASP agreed within 0.05 eV on a centre and 1 point on a share nine times in ten, but another choice of orbitals often changes a share by 10 to 60% of itself, and typically moves a centre by 0.1 eV, or by 0.3 for an early metal's d and 0.7 for a metal's p."}, "notes": ["Our DFT code projects the states on free atoms' orbitals, made orthogonal by Löwdin's method, and our own script averages over energy, so counts and shares are approximate.", "A shell's centre is the mean energy of the middle 80% of its filled states, over all its element's atoms, and its marks are the means around their 10% and 90% points. Its count includes its share of the bonds, so a formally empty shell has one too.", "Energies are from the Fermi level, and states are counted down to −12 eV, or −17 for Al 3p, Sn 5s and Sn 5p. A shell may have gaps between its marks, so its centre is a mean and needn't be a level. Weight in a distant band can pull a mark far out, and the centre too.", "Densities of states are of both spins, and are converged to about 5%, except beside narrow peaks and in dips. Those at the Fermi level are averaged over about 0.1 eV, so beside a steep edge they take in its tail.", "The rest of the states lies in shells that aren't named, such as most elements' outer s, or in no orbital, as between the atoms. Most metals' empty p shells aren't projected on, so their neighbours' counts and shares take in part of that weight.", "The empty d shell of Ca is projected on for the shares, and not for the counts.", "The d shell of Ca is wide enough to take in part of the neighbours' states, so its weight at the Fermi level can be too high.", "These states are calculated without spin–orbit coupling, which would split Sn 5p."], "values": {"filled_shells": {"Ni 3d": {"electrons_per_atom": 8.9, "centre_eV": -1.5, "lower_mark_eV": -2.2, "upper_mark_eV": -1.0}, "Al 3p": {"electrons_per_atom": 2.5, "centre_eV": -2.7, "lower_mark_eV": -7.0, "upper_mark_eV": -0.4}, "Sn 5s": {"electrons_per_atom": 1.5, "centre_eV": -7.21, "lower_mark_eV": -8.7, "upper_mark_eV": -3.0}, "Sn 5p": {"electrons_per_atom": 3.5, "centre_eV": -1.91, "lower_mark_eV": -4.7, "upper_mark_eV": -0.4}}, "states_at_the_fermi_level_per_eV_per_atom": 0.32, "mean_states_per_eV_per_atom_in_ranges_from_the_fermi_level": {"−1.5 to 0 eV": 0.87, "−0.3 to 0 eV": 0.59, "0 to 0.3 eV": 0.21, "0 to 1.5 eV": 0.3}, "shares_at_the_fermi_level_percent": {"Al 3p": 29, "Sn 5p": 26, "Ca 3d": 25, "Ni 3d": 7, "Sn 5s": 1, "the rest": 13}, "states_at_the_fermi_level_per_eV_per_atom_of_its_element": {"Ca 3d": 0.24, "Ni 3d": 0.2, "Al 3p": 0.28, "Sn 5s": 0.011, "Sn 5p": 0.39}}, "structure": {"cell": {"a": 7.217, "c": 4.429}, "sites": [["Ca", "3f", 0.4014, 0, 0], ["Ni", "1a", 0, 0, 0], ["Al", "3g", 0.7823, 0, 0.5], ["Sn", "2d", "1/3", "2/3", 0.5]], "relaxed_in": "r²SCAN", "starting_structure": "a guess, made by putting other elements into a known structure and scaling its cell"}, "ground_state": {"method": "r²SCAN", "program": "our DFT code", "energy_above_hull_meV_per_atom": 131, "magnetic_order": "none"}, "notes_on_the_results": {"notes": ["Within 1.5 eV of the Fermi level the density of states, per eV and atom and averaged over about 0.1 eV, is highest (1.58) at −1.30 eV. It stays above half of that from −1.93 to −0.98 eV, which reaches beyond those 1.5 eV. Within 1.5 eV of the Fermi level it is lowest (0.14) at +0.35 eV."]}, "run_times": {"this_property": ["Our DFT code, r²SCAN single point with density of states, 2 runs (9 atoms, 288 k-points, 1,815-point k-mesh for the density of states): 20 to 21 s each on 16 vCPUs (AMD EPYC).", "Of these, the runs added for the analysis of the shells (methods run: r²SCAN) used 5.3 vCPU-minutes.", "Of these, the runs added for the analysis of the Fermi level (methods run: r²SCAN) used 5.6 vCPU-minutes.", "A calculation may also rest on runs that weren't added for it."]}}